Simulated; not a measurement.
{"formula": "La3Au4Ga7", "space_group": "C2/m", "property": "Bader charges", "method": {"name": "r²SCAN, with Bader's analysis of the density", "program": "our DFT code", "known_error": "In our tests on over 100 crystals, our DFT code's and VASP's mean charges of an element differed by 0.01 e in the median, and by about 0.3 e at most, in perchlorates, where our DFT code's match a calculation with all the electrons."}, "notes": ["Sites are numbered by element in the order of the structure's list, and are given only where an element's atoms differ by 0.05 e or more.", "A Bader charge is not an oxidation state: in a salt it's usually smaller, and in an alloy it also counts how the atoms share the space.", "Our own script averages the atoms' charges, and gives any maximum of the density on a bond between two like atoms of a non-metal or metalloid to those atoms.", "Electrons between the atoms, as in an electride, count as an atom's unless the density has a maximum there.", "The values leave out spin–orbit coupling."], "values": {"mean_charges_e": {"La": 1.55, "Au": -1.21, "Ga": 0.03}, "charges_of_unlike_sites_e": {"La1": 1.64, "La2": 1.51, "Au1": -1.11, "Au2": -1.32, "Ga1": -0.15, "Ga2": 0.03, "Ga3": 0.13, "Ga4": 0.01}, "mean_basin_volumes_Å3": {"La": 21.6, "Au": 25.3, "Ga": 17.8}}, "structure": {"cell": {"a": 16.507, "b": 4.486, "c": 9.749, "beta": 126.42}, "sites": [["La", "2a", 0, 0, 0], ["La", "4i", 0.3144, 0, 0.312], ["Au", "4i", 0.137, 0, 0.4071], ["Au", "4i", 0.347, 0, 0.981], ["Ga", "2c", 0, 0, 0.5], ["Ga", "4i", 0.1531, 0, 0.8793], ["Ga", "4i", 0.33, 0, 0.6974], ["Ga", "4i", 0.494, 0, 0.7084]], "relaxed_in": "r²SCAN", "starting_structure": "a guess, made by putting other elements into a known structure and scaling its cell"}, "ground_state": {"method": "r²SCAN", "program": "our DFT code", "energy_above_hull_meV_per_atom": 64, "magnetic_order": "none"}, "run_times": {"this_property": ["Our DFT code, r²SCAN single point with Bader charges (14 atoms, 324 k-points): 40 s on 16 vCPUs (Intel Xeon)."]}}